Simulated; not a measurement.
{"material": "Pmn2₁ Ag₃PS₄(010) on P2₁/m PbTi₃O₇(001)", "family": "junctions of semiconductors and insulators", "design": {"substrate": "PbTi3O7", "film": "Ag3PS4", "fit": 1}, "method": "One abrupt interface between two stoichiometric slabs in vacuum, at 0 K, with the film strained to the substrate. Indices are on the axes of each space group's standard setting. Each crystal was relaxed beforehand in r²SCAN+rVV10 in VASP. The learned potential PET-MAD ranked its faces and endings, and with D3 chose the arrangement, and but for magnetic metals and some other magnets set the film's thinning and inner displacements and each slab's far face, which DFT holds as they are. r²SCAN+rVV10 in our DFT code (PAW, 480 eV, dipole correction) relaxed up to 6 Å on each side of the interface, and the same atoms of each slab alone, for up to three pairs of endings. The values are those of the pair with the highest work of separation less the cost of its two cuts, which is the potential's less what the bare slabs gain in DFT. Band edges are those of the unstrained bulk crystals in HSE06, plus any spin–orbit shift from r²SCAN in VASP, lined up by the atoms' potentials in each slab's middle, and followed to the interface along any field there.", "check_against_measurements": {"summary": "The valence offsets were compared with published measurements on 103 pairs, whatever face was measured, and the conduction offsets on 40, many of them derived from measured gaps. They were 0.91 and 0.93 eV off (root mean square). Half of the valence offsets were within 0.38 eV, but 19 missed by over 1 eV, and the worst by 3.9 eV. Sorted afterwards, those with a face that is said to be made neutral by a partly filled plane, or with a warning of a field, did no better than predicting no change, and those with a gap of over 6 eV were about 1.2 eV off. The work and the dipole are unchecked. About a fifth of the library was added after this comparison: most of its magnets, ordered alloys and semimetals, every crystal of over 24 atoms, and those with Pr, Nd or a noble gas.", "properties": {"valence offset": {"bar": "missed, with a mean error in a change of 0.92 eV, against a bar of 0.35 and 1.76 for predicting no change", "least_change_taken_as_resolved": "0.95 eV"}, "conduction offset": {"bar": "missed, with a mean error in a change of 0.70 eV, against a bar of 0.35 and 1.42 for predicting no change", "least_change_taken_as_resolved": "0.95 eV"}}}, "warnings": ["Nothing tests how far the two crystals would react in time, or whether this interface could be grown. Other faces, endings or oxygen contents can give very different values."], "substrate": {"formula": "PbTi3O7", "space_group": "P2_1/m", "lattice_lengths_A": [6.585, 3.808, 10.722], "face": "(001)", "cells_in_the_ending": 1, "outer_planes_before_relaxing": "O, TiO at 0.8 Å, O at 1.0 Å, Ti at 1.6 Å", "on_the_relaxed_bare_face": "each element's outermost atom lies at a depth of 0.0 Å for O, 0.7 Å for Ti and 5.8 Å for Pb", "hse06_gap_eV": 3.29, "r2scan_rvv10_gap_without_spin_orbit_coupling_eV": 2.32, "spin_orbit_coupling_included": true, "bare_ionisation_energy_eV": 7.19, "bare_electron_affinity_eV": 3.9}, "film": {"formula": "Ag3PS4", "space_group": "Pmn2_1", "lattice_lengths_A": [7.557, 6.855, 6.489], "face": "(010)", "cells_in_the_ending": 1, "outer_planes_before_relaxing": "S₂, Ag₂ at 0.3 Å, PS at 1.0 Å, Ag at 1.4 Å", "on_the_relaxed_bare_face": "each element's outermost atom lies at a depth of 0.0 Å for S, 0.9 Å for Ag and 1.0 Å for P", "note": "The lattice lengths are the unstrained crystal's, and the bare levels the strained film's.", "hse06_gap_eV": 2.3, "r2scan_rvv10_gap_without_spin_orbit_coupling_eV": 1.55, "spin_orbit_coupling_included": true, "bare_ionisation_energy_eV": 6.16, "bare_electron_affinity_eV": 3.86}, "fit": "1 cell of Ag₃PS₄(010) on 2 of PbTi₃O₇(001), with [001] along [100], in 50.1 Å² and 152 atoms; the film is strained by +1.5% and +0.8% in the plane and −1.1% along its normal", "values": {"valence_offset_eV": 0.78, "conduction_offset_eV": -0.21, "work_of_separation_J_per_m2": 0.66, "shortest_distance_across_A": 2.38, "interface_dipole_eV": -0.25, "alignment": "straddling (type I), with the lower conduction edge in Ag₃PS₄ and the higher valence edge in Ag₃PS₄"}, "standard_errors": {}, "definitions": {"valence_offset_eV": "The film's valence edge less the substrate's.", "conduction_offset_eV": "The film's conduction edge less the substrate's.", "work_of_separation_J_per_m2": "The energy to part the interface into two relaxed slabs, with the film still strained.", "shortest_distance_across_A": "The shortest distance between an atom of the substrate and one of the film.", "interface_dipole_eV": "How far joining raises the film's levels against the substrate's, from where a common vacuum level puts them."}, "search": ["the learned potential PET-MAD, with D3's dispersion, relaxed 32 placings of 2 pairs of endings, and has a work of separation of 0.65 J/m² for this one", "PbTi₃O₇ ends, before relaxing and in one cell of its face, in O, TiO at 0.8 Å, O at 1.0 Å, Ti at 1.6 Å", "Ag₃PS₄ ends, before relaxing and in one cell of its face, in S₂, Ag₂ at 0.3 Å, PS at 1.0 Å, Ag at 1.4 Å"], "other_endings": ["in the same DFT with PbTi₃O₇ ending in PbO, TiO at 0.9 Å, O at 1.3 Å, O₂ at 2.5 Å, which ranks 0.05 J/m² behind: valence offset +0.94 eV, conduction offset −0.05 eV, dipole +0.86 eV and work of separation 0.60 J/m², with a bare ionisation energy of 6.24 eV for PbTi₃O₇ and Ag–O nearest across (its joined cell's furthest atom, of Pb, moved 0.85 Å)"], "bonding": "shortest distance across 2.38 Å (Ag–O, the film's atom first); contacts within 1.17 times their covalent radii and 0.7 Å of both atoms' shortest: Ag–O 4.0 per nm² at 2.38 Å, S–Ti 4.0 per nm² at 2.64 Å", "structure": {"cell_A": [[0.0, 6.585, 0.0], [-7.616, 0.0, 0.0], [0.0, 0.0, 60.48]], "symbols": "O Pb Ti O O O O Ti Pb O O Ti O O Ti O O Ti O O Ti O O Pb Ti O O O O Ti Pb O O Ti O O Ti O O Ti O O Ti O O Pb Ti O O O O Ti Pb O O Ti O O Ti O O Ti O O Ti O O Pb Ti O O O O Ti Pb O O Ti O O Ti O O Ti O O Ti O S S Ag Ag P S Ag S S Ag S P Ag Ag S S S S Ag Ag P S Ag S S Ag S P Ag Ag S S S S Ag Ag P S Ag S S Ag S P Ag Ag S S S S Ag Ag P S Ag S S Ag S P Ag Ag S S", "substrate_atoms": 88, "positions_from_the_learned_potential_A": [[-0.95, 1.17, 6.68], [-2.86, 2.67, 6.93], [-0.96, 6.39, 7.89], [-2.86, 6.57, 8.18], [-0.95, 4.56, 7.84], [-2.86, 2.52, 9.24], [-0.96, 0.56, 9.7], [-2.86, 0.78, 9.97], [-0.95, 3.82, 10.09], [-2.86, 5.47, 10.69], [-2.86, 1.13, 11.86], [-2.86, 5.73, 12.49], [-2.86, 3.81, 12.77], [-0.95, 5.81, 12.89], [-2.86, 2.18, 13.45], [-0.95, 1.92, 13.92], [-2.86, 0.09, 14.36], [-0.95, 6.42, 14.82], [-2.86, 2.79, 15.39], [-0.95, 4.78, 15.5], [-0.95, 2.87, 15.79], [-0.95, 0.89, 16.42], [-0.95, 3.15, 17.59], [-2.86, 4.88, 17.84], [-0.95, 1.28, 18.37], [-2.86, 1.48, 18.66], [-0.95, 6.07, 18.86], [-2.86, 4.05, 20.03], [-0.95, 2.05, 20.23], [-2.86, 2.26, 20.52], [-0.95, 5.24, 21.05], [-2.86, 0.38, 21.3], [-2.85, 2.63, 22.47], [-2.85, 0.64, 23.1], [-2.85, 5.31, 23.37], [-0.95, 0.71, 23.49], [-2.86, 3.68, 24.04], [-0.95, 3.5, 24.49], [-2.85, 1.56, 24.95], [-0.95, 1.21, 25.46], [-2.85, 4.23, 26.01], [-0.98, 6.19, 26.14], [-0.96, 4.2, 26.31], [-0.97, 2.44, 26.92], [-4.76, 1.17, 6.68], [-6.67, 2.67, 6.93], [-4.76, 6.39, 7.89], [-6.67, 6.57, 8.18], [-4.76, 4.56, 7.84], [-6.67, 2.52, 9.24], [-4.76, 0.56, 9.7], [-6.67, 0.78, 9.97], [-4.76, 3.82, 10.09], [-6.67, 5.47, 10.69], [-6.67, 1.13, 11.86], [-6.66, 5.73, 12.49], [-6.66, 3.81, 12.77], [-4.76, 5.81, 12.89], [-6.66, 2.18, 13.45], [-4.76, 1.92, 13.92], [-6.66, 0.09, 14.36], [-4.76, 6.42, 14.82], [-6.66, 2.79, 15.39], [-4.76, 4.78, 15.5], [-4.76, 2.87, 15.79], [-4.76, 0.89, 16.42], [-4.76, 3.15, 17.59], [-6.66, 4.88, 17.84], [-4.76, 1.28, 18.37], [-6.66, 1.48, 18.66], [-4.76, 6.07, 18.86], [-6.66, 4.05, 20.03], [-4.76, 2.05, 20.23], [-6.66, 2.26, 20.52], [-4.76, 5.24, 21.05], [-6.66, 0.38, 21.3], [-6.66, 2.63, 22.47], [-6.66, 0.64, 23.1], [-6.66, 5.31, 23.37], [-4.76, 0.71, 23.49], [-6.66, 3.69, 24.03], [-4.76, 3.5, 24.49], [-6.66, 1.55, 24.96], [-4.75, 1.21, 25.46], [-6.66, 4.23, 26.0], [-4.72, 6.19, 26.14], [-4.78, 4.21, 26.32], [-4.73, 2.44, 26.92], [-4.52, 1.64, 53.8], [-1.18, 1.64, 53.8], [-4.84, 3.87, 52.85], [-0.87, 3.87, 52.84], [-2.85, 1.02, 52.77], [-2.85, 5.55, 52.81], [-6.66, 1.35, 52.38], [-6.66, 5.23, 51.86], [-2.84, 1.86, 50.86], [-2.86, 4.51, 50.46], [-6.66, 2.28, 50.0], [-6.66, 4.33, 50.0], [-4.54, 0.86, 49.35], [-1.17, 0.85, 49.32], [-4.98, 4.99, 49.01], [-0.73, 4.97, 49.0], [-4.54, 1.68, 46.88], [-1.17, 1.7, 46.87], [-4.96, 4.12, 46.58], [-0.75, 4.18, 46.56], [-2.85, 1.04, 45.87], [-2.87, 5.58, 45.88], [-6.65, 1.24, 45.53], [-6.64, 5.21, 45.09], [-2.84, 1.92, 44.01], [-2.83, 4.53, 43.57], [-6.69, 2.28, 43.23], [-6.66, 4.33, 43.23], [-4.56, 0.88, 42.54], [-1.16, 0.83, 42.51], [-4.98, 4.99, 42.23], [-0.73, 4.97, 42.22], [-4.54, 1.68, 40.1], [-1.17, 1.7, 40.09], [-4.96, 4.12, 39.8], [-0.75, 4.18, 39.78], [-2.85, 1.04, 39.09], [-2.87, 5.58, 39.1], [-6.65, 1.24, 38.75], [-6.64, 5.21, 38.31], [-2.84, 1.92, 37.23], [-2.83, 4.53, 36.79], [-6.69, 2.28, 36.44], [-6.66, 4.33, 36.45], [-4.56, 0.88, 35.76], [-1.16, 0.83, 35.73], [-4.98, 4.99, 35.45], [-0.73, 4.97, 35.44], [-4.54, 1.68, 33.32], [-1.17, 1.7, 33.31], [-4.96, 4.12, 33.0], [-0.73, 4.13, 32.98], [-2.85, 1.02, 32.28], [-2.85, 5.56, 32.4], [-6.66, 1.28, 32.06], [-6.65, 5.29, 31.59], [-2.86, 1.76, 30.36], [-2.85, 4.3, 30.2], [-6.67, 2.36, 29.79], [-6.66, 4.39, 29.74], [-4.76, 1.0, 28.8], [-0.96, 1.0, 28.8], [-4.94, 5.06, 28.81], [-0.77, 5.06, 28.81]], "relaxed_positions_A": [[-0.95, 1.17, 6.68], [-2.86, 2.67, 6.93], [-0.96, 6.39, 7.89], [-2.86, 6.57, 8.18], [-0.95, 4.56, 7.84], [-2.86, 2.52, 9.24], [-0.96, 0.56, 9.7], [-2.86, 0.78, 9.97], [-0.95, 3.82, 10.09], [-2.86, 5.47, 10.69], [-2.86, 1.13, 11.86], [-2.86, 5.73, 12.49], [-2.86, 3.81, 12.77], [-0.95, 5.81, 12.89], [-2.86, 2.18, 13.45], [-0.95, 1.92, 13.92], [-2.86, 0.09, 14.36], [-0.95, 6.42, 14.82], [-2.86, 2.79, 15.39], [-0.95, 4.78, 15.5], [-0.95, 2.87, 15.79], [-0.95, 0.89, 16.42], [-0.95, 3.15, 17.59], [-2.86, 4.88, 17.84], [-0.95, 1.28, 18.37], [-2.86, 1.48, 18.66], [-0.95, 6.07, 18.86], [-2.86, 4.05, 20.03], [-0.95, 2.05, 20.23], [-2.86, 2.26, 20.52], [-0.95, 5.24, 21.05], [-2.86, 0.38, 21.3], [-2.85, 2.64, 22.47], [-2.85, 0.65, 23.1], [-2.85, 5.31, 23.38], [-0.95, 0.71, 23.5], [-2.85, 3.69, 24.04], [-0.95, 3.5, 24.5], [-2.85, 1.57, 24.95], [-0.95, 1.21, 25.47], [-2.85, 4.23, 26.01], [-0.99, 6.19, 26.14], [-0.95, 4.2, 26.33], [-0.98, 2.43, 26.92], [-4.76, 1.17, 6.68], [-6.67, 2.67, 6.93], [-4.76, 6.39, 7.89], [-6.67, 6.57, 8.18], [-4.76, 4.56, 7.84], [-6.67, 2.52, 9.24], [-4.76, 0.56, 9.7], [-6.67, 0.78, 9.97], [-4.76, 3.82, 10.09], [-6.67, 5.47, 10.69], [-6.67, 1.13, 11.86], [-6.66, 5.73, 12.49], [-6.66, 3.81, 12.77], [-4.76, 5.81, 12.89], [-6.66, 2.18, 13.45], [-4.76, 1.92, 13.92], [-6.66, 0.09, 14.36], [-4.76, 6.42, 14.82], [-6.66, 2.79, 15.39], [-4.76, 4.78, 15.5], [-4.76, 2.87, 15.79], [-4.76, 0.89, 16.42], [-4.76, 3.15, 17.59], [-6.66, 4.88, 17.84], [-4.76, 1.28, 18.37], [-6.66, 1.48, 18.66], [-4.76, 6.07, 18.86], [-6.66, 4.05, 20.03], [-4.76, 2.05, 20.23], [-6.66, 2.26, 20.52], [-4.76, 5.24, 21.05], [-6.66, 0.38, 21.3], [-6.66, 2.63, 22.47], [-6.66, 0.66, 23.1], [-6.66, 5.31, 23.37], [-4.76, 0.71, 23.5], [-6.66, 3.7, 24.04], [-4.76, 3.5, 24.49], [-6.66, 1.55, 24.97], [-4.75, 1.21, 25.47], [-6.66, 4.23, 26.0], [-4.72, 6.19, 26.14], [-4.76, 4.2, 26.33], [-4.73, 2.42, 26.92], [-4.52, 1.68, 53.79], [-1.18, 1.68, 53.79], [-4.85, 3.9, 52.84], [-0.87, 3.9, 52.84], [-2.85, 1.05, 52.77], [-2.86, 5.58, 52.8], [-6.66, 1.38, 52.37], [-6.67, 5.26, 51.86], [-2.84, 1.9, 50.86], [-2.86, 4.54, 50.45], [-6.66, 2.31, 49.99], [-6.66, 4.36, 50.0], [-4.54, 0.89, 49.34], [-1.17, 0.88, 49.31], [-4.98, 5.02, 49.01], [-0.73, 5.01, 49.0], [-4.54, 1.72, 46.88], [-1.17, 1.74, 46.87], [-4.97, 4.15, 46.58], [-0.75, 4.21, 46.55], [-2.86, 1.07, 45.86], [-2.87, 5.61, 45.88], [-6.65, 1.27, 45.53], [-6.64, 5.24, 45.08], [-2.84, 1.95, 44.0], [-2.84, 4.56, 43.57], [-6.69, 2.31, 43.22], [-6.66, 4.36, 43.23], [-4.56, 0.92, 42.53], [-1.16, 0.86, 42.51], [-4.98, 5.02, 42.22], [-0.73, 5.01, 42.22], [-4.54, 1.72, 40.09], [-1.17, 1.74, 40.09], [-4.97, 4.15, 39.79], [-0.75, 4.21, 39.77], [-2.86, 1.07, 39.08], [-2.87, 5.61, 39.09], [-6.65, 1.27, 38.75], [-6.64, 5.24, 38.3], [-2.84, 1.95, 37.22], [-2.84, 4.56, 36.79], [-6.69, 2.31, 36.44], [-6.66, 4.36, 36.44], [-4.56, 0.92, 35.75], [-1.16, 0.86, 35.73], [-4.98, 5.02, 35.44], [-0.73, 5.01, 35.43], [-4.54, 1.72, 33.31], [-1.17, 1.74, 33.3], [-4.91, 4.15, 33.02], [-0.79, 4.17, 33.0], [-2.85, 1.06, 32.28], [-2.85, 5.6, 32.37], [-6.67, 1.21, 32.07], [-6.65, 5.27, 31.61], [-2.86, 1.8, 30.36], [-2.85, 4.32, 30.18], [-6.66, 2.37, 29.81], [-6.66, 4.39, 29.76], [-4.76, 0.99, 28.83], [-0.95, 1.0, 28.83], [-4.94, 5.07, 28.81], [-0.76, 5.07, 28.81]], "largest_force_eV_per_A": 0.072}, "run_times": ["structure search with the learned potential PET-MAD and D3 (152 atoms): 326 s on 16 vCPUs (AMD EPYC).", "r²SCAN+rVV10 potentials and edges of a bulk crystal in our DFT code, 2 runs (16 to 22 atoms): 18 s each on 16 vCPUs (AMD EPYC, Intel Xeon).", "HSE06 band edges of a bulk crystal in our DFT code (22 atoms): 10 s on 60 vCPUs (AMD EPYC).", "HSE06 band edges of a bulk crystal in our DFT code (16 atoms): 8 s on 16 vCPUs (AMD EPYC).", "r²SCAN+rVV10 relaxation of a slab in our DFT code, 5 runs (64 to 152 atoms): 52 to 779 s each on 16 vCPUs (AMD EPYC, Intel Xeon).", "r²SCAN+rVV10 single point of a slab in our DFT code, 5 runs (64 to 152 atoms): 43 to 687 s each on 16 vCPUs (AMD EPYC, Intel Xeon)."]}